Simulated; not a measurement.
{"formula": "Gd5Pd2O12", "space_group": "C2/m", "property": "Bader charges", "method": {"name": "r²SCAN, with Bader's analysis of the density", "program": "our DFT code", "known_error": "In our tests on over 100 crystals, our DFT code's and VASP's mean charges of an element differed by 0.01 e in the median, and by about 0.3 e at most, in perchlorates, where our DFT code's match a calculation with all the electrons."}, "notes": ["Sites are numbered by element in the order of the structure's list, and are given only where an element's atoms differ by 0.05 e or more.", "A Bader charge is not an oxidation state: in a salt it's usually smaller, and in an alloy it also counts how the atoms share the space.", "Our own script averages the atoms' charges, and gives any maximum of the density on a bond between two like atoms of a non-metal or metalloid to those atoms.", "Electrons between the atoms, as in an electride, count as an atom's unless the density has a maximum there.", "The remaining notes are on the crystal's structure and ground state.", "Without a U, r²SCAN can turn an insulating oxide or halide with moments into a metal.", "r²SCAN can choose the wrong magnetic order in a metal."], "caution": "The crystal's structure or ground state is in some doubt; see the notes after the results.", "structure": {"cell": {"a": 12.531, "b": 5.896, "c": 7.314, "beta": 107.08}, "sites": [["Gd", "2a", 0, 0, 0], ["Gd", "4i", 0.3028, 0, 0.1419], ["Gd", "4i", 0.3068, 0, 0.6657], ["Pd", "4h", 0, 0.2471, 0.5], ["O", "4i", 0.0001, 0, 0.6816], ["O", "4i", 0.4998, 0, 0.3151], ["O", "8j", 0.1525, 0.2492, 0.0741], ["O", "8j", 0.1646, 0.262, 0.5829]], "relaxed_in": "r²SCAN", "starting_structure": "a guess, made by putting other elements into another crystal's structure, and relaxing or resizing it with learned potentials"}, "values": {"mean_charges_e": {"Gd": 2.18, "Pd": 1.55, "O": -1.16}, "charges_of_unlike_sites_e": {"Gd1": 2.21, "Gd2": 2.15, "Gd3": 2.18, "O1": -0.95, "O2": -1.01, "O3": -1.37, "O4": -1.14}, "mean_basin_volumes_Å3": {"Gd": 14.6, "Pd": 10.5, "O": 13.7}}, "ground_state": {"method": "r²SCAN", "program": "our DFT code", "energy_above_hull_meV_per_atom": 26, "magnetic_order": "ferromagnetic", "kind_of_order_is_decided_in_this_method": false}, "notes_on_the_results": {"notes": ["The remaining notes are on the crystal's structure and ground state.", "The magnetic order is undecided, since the lowest states are too close to rank with confidence."]}, "run_times": {"this_property": ["Our DFT code, r²SCAN single point with Bader charges (19 atoms, 384 k-points, spin-polarised): 3.1 min on 16 vCPUs (Intel Xeon)."]}}